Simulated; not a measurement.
{"property": "segregation of a dopant, solute or vacancy to a planar fault", "host": "BP", "host_structure": "zinc-blende", "fault": "coherent twin boundary on (1 1 1)", "guest": "a vacancy of P, at a charge of +1", "series": ["Guests on sites of P at the coherent twin boundary on (1 1 1) in zinc-blende BP"], "definition": "A segregation energy is that of the cell with the guest at a site, less that with it at the reference, 8.8 Å from the fault's middle. A negative one means that the fault binds the guest. The twin is a rotated one, which keeps the crystal's polarity. The cell has a uniform background of opposite charge, and no free carriers. The record is for this charge alone, which needn't be the stable one. The fault is polar: in r²SCAN an electron's potential energy steps by −0.045 eV across it, as the height rises towards the cation face. So a positive guest lies 0.045 eV higher anywhere above the fault, until free carriers screen the step. Its energies are shifted to count from the crystal on the other side, with the repeated cell's own field taken out. Every method takes r²SCAN's step, so they agree more than they otherwise would. ", "method": "r²SCAN in VASP 6.6.1, with plane waves and PAW, in a fixed periodic cell of 336 sites, in which the faults lie 18 Å apart and the guest 11.1 Å from its images. The learned potential PET-MAD, which knows no charge, relaxed 18 starts, with the guest or its neighbours pushed off each site. r²SCAN relaxed every atom, from each ideal site, shaken and without symmetry. It took the PAW files P and B, and our own optimiser moved the atoms. Any Bader charges are critic2's, on VASP's grid, and any moments are within the PAW spheres. The plane waves had a cutoff of 400 eV, with Gaussian smearing of 0.01 eV, and energies are taken to zero width. The k-mesh was 2×2×1, shifted off Γ. Each final structure was run with and without spin, unless it had closed shells and a gap of over 0.4 eV, and the lower state kept. HSE06 and PBEsol repeated the main sites as single points on r²SCAN's structures, at 400 and 400 eV. The structures were scaled by 0.998 for PBEsol, which brings the pure host to that functional's own volume. HSE06 began from r²SCAN's spin, at the one k-point (¼, ¼, ¼) and with a coarser grid for the orbitals, and its energies add r²SCAN's change from those to its own mesh and grid. There is no spin–orbit coupling, and no vibration or temperature. Neighbours are listed out to 2.39 Å, or to 1.22 times the nearest one's distance if that is more. The clean fault's and the perfect crystal's values are from smaller cells, with their own meshes and cutoffs. VASP's warning BRMIX is harmless where it comes from starting a charged cell with neutral atoms' densities.", "known_errors": "No segregation energy has been checked against a measurement. Wider or longer cells moved ten guests' energies by 0.003 eV (3%) on average, and at most by 0.019. A search with about three times the starts, and harder shakes, changed one of 32 cases drawn at random by over 0.01 eV: an interstitial H, by 0.08. None of those guests had a lone pair. Any checks and tests that are quoted were made in another program, our DFT code, on like cells. On 33 cases in semiconductors, the two programs' segregation energies differed on average by 0.005 eV (2%) in r²SCAN and 0.004 (2%) in HSE06, and at most by 0.04 of 1.5 eV.", "segregation_energy_on_the_site_nearest_the_fault's_middle_eV": {"r2SCAN": 0.147, "HSE06": 0.144, "PBEsol": 0.165}, "agreement": "The methods agree on the sign. They span 0.021, or 14% of their mean size.", "lowest_site_near_the_fault": {"height_ang": -4.26, "segregation_energy_eV": {"r2SCAN": 0.013, "HSE06": 0.012, "PBEsol": 0.016}}, "sites": [{"height_ang": 0.99, "segregation_energy_eV": {"r2SCAN": 0.147, "HSE06": 0.144, "PBEsol": 0.165}, "r2SCAN": {"without_the_guest": {"stacking": "hexagonal", "neighbours_ang": "3 B at 1.964, 1 B at 1.986"}, "neighbours_ang": "3 B at 2.120, 1 B at 2.144", "gap_on_a_mesh_that_misses_the_band_edges_eV": 0.71}}, {"height_ang": -1.65, "segregation_energy_eV": {"r2SCAN": 0.083, "HSE06": 0.084, "PBEsol": 0.097}, "r2SCAN": {"without_the_guest": {"stacking": "cubic", "neighbours_ang": "4 B at 1.963"}, "neighbours_ang": "3 B at 2.118, 1 B at 2.143", "gap_on_a_mesh_that_misses_the_band_edges_eV": 0.72}}, {"height_ang": 3.61, "segregation_energy_eV": {"r2SCAN": 0.132}, "r2SCAN": {"without_the_guest": {"stacking": "cubic", "neighbours_ang": "4 B at 1.961"}, "neighbours_ang": "1 B at 2.087, 3 B at 2.124", "gap_on_a_mesh_that_misses_the_band_edges_eV": 0.78}}, {"height_ang": -4.26, "segregation_energy_eV": {"r2SCAN": 0.013, "HSE06": 0.012, "PBEsol": 0.016}, "r2SCAN": {"without_the_guest": {"stacking": "cubic", "neighbours_ang": "4 B at 1.962"}, "neighbours_ang": "4 B at 2.123", "gap_on_a_mesh_that_misses_the_band_edges_eV": 0.83}}, {"height_ang": -6.88, "segregation_energy_eV": {"r2SCAN": 0.0}, "r2SCAN": {"without_the_guest": {"stacking": "cubic", "neighbours_ang": "4 B at 1.962"}, "neighbours_ang": "4 B at 2.122", "gap_on_a_mesh_that_misses_the_band_edges_eV": 0.82}}, {"height_ang": 8.84, "role": "the reference", "stands_at_eV": 0.045, "r2SCAN": {"without_the_guest": {"stacking": "cubic", "neighbours_ang": "4 B at 1.962"}, "neighbours_ang": "4 B at 2.123", "gap_on_a_mesh_that_misses_the_band_edges_eV": 0.82}}], "clean_fault_r2SCAN": {"energy_mJ_per_m2": 18.8, "expansion_along_the_normal_ang": 0.023, "volume_for_each_site_ang3": 11.65}, "perfect_crystal_r2SCAN": {"space_group": "F-43m (216)", "unstrained_cell_to_which_the_indices_refer": {"a_ang": 4.532, "b_ang": 4.532, "c_ang": 4.532, "alpha": 90.0, "beta": 90.0, "gamma": 90.0}, "bulk_modulus_at_fixed_shape_and_sites_GPa": 170, "unstrained_gap_on_its_own_denser_mesh_eV": 1.44}, "structures_r2SCAN": {"about": "The atoms are those nearest the guest, in Å from it, with z along the fault's normal.", "cell_ang": [[9.614, -5.551, 0.0], [0.0, 11.101, 0.0], [0.0, 0.0, 36.678]], "at_a_height_of_0.99_ang": ["B 0.000 -1.995 0.713", "B -1.729 1.000 0.713", "B 1.729 1.000 0.713", "B 0.000 0.001 -2.144", "P -1.608 -2.752 -0.010", "P 1.608 -2.752 -0.010", "P -3.188 -0.015 -0.010", "P 3.189 -0.014 -0.010", "P 1.581 2.771 -0.010", "P -1.580 2.771 -0.010", "P 1.585 0.916 2.619", "P 0.000 -1.829 2.619", "P -1.585 0.916 2.619", "P 0.000 -1.855 -2.619", "P 1.608 0.930 -2.618", "P -1.608 0.930 -2.619"], "at_the_reference": ["B 0.002 -0.001 -2.122", "B -1.732 0.999 0.711", "B 1.733 0.999 0.711", "B 0.001 -2.001 0.711", "P -1.604 -0.928 -2.596", "P -3.189 -0.014 -0.009", "P -1.582 2.768 -0.009", "P 1.585 2.768 -0.009", "P -1.605 -2.757 -0.009", "P 0.002 1.854 -2.596", "P 1.583 0.913 2.616", "P 3.191 -0.014 -0.009", "P 1.608 -0.928 -2.596", "P 1.608 -2.757 -0.009", "P -1.583 0.913 2.616", "P 0.000 -1.829 2.616"]}, "run_times": ["r²SCAN relaxation of the perfect crystal, in VASP (2 atoms): 55 s on 16 vCPUs (Intel Xeon).", "r²SCAN relaxation of a fault, with single points of it and of the perfect crystal, in VASP, 2 runs (28 to 52 atoms): 239 to 686 s each on 32 vCPUs (AMD EPYC, Intel Xeon).", "a search of a guest's sites and forms on the learned potential PET-MAD (336 atoms): 190 s on 16 vCPUs (AMD EPYC).", "r²SCAN runs of the wide cell without a guest, in VASP, 2 runs (336 atoms): 2,038 to 25,003 s each on 32 vCPUs (AMD EPYC).", "r²SCAN relaxation and single point of a guest at one site, in VASP, 6 runs (335 atoms): 4,104 to 10,605 s each on 32 vCPUs (AMD EPYC).", "HSE06 single points on r²SCAN's structures, in VASP, 4 runs (335 atoms): 2,557 to 3,303 s each on 32 vCPUs (AMD EPYC).", "PBEsol search for the perfect crystal's volume, in VASP (2 atoms): 14 s on 16 vCPUs (AMD EPYC).", "PBEsol single points on r²SCAN's structures, in VASP, 4 runs (335 atoms): 472 to 1,071 s each on 32 vCPUs (AMD EPYC)."]}